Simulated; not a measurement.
{"material": "Pmmn CuTe(001) on I-42d AgGaS₂(110)", "family": "metals on semiconductors and insulators", "design": {"substrate": "AgGaS2", "film": "CuTe", "fit": 1}, "method": "One abrupt interface between two stoichiometric slabs in vacuum, at 0 K, with the film strained to the substrate. Indices are on the axes of each space group's standard setting. Each crystal was relaxed beforehand in r²SCAN+rVV10 in VASP. The learned potential PET-MAD ranked its faces and endings, and with D3 chose the arrangement, and but for magnetic metals and some other magnets set the film's thinning and inner displacements and each slab's far face, which DFT holds as they are. r²SCAN+rVV10 in our DFT code (PAW, 480 eV, dipole correction) relaxed up to 6 Å on each side of the interface, and the same atoms of each slab alone, for up to three pairs of endings. The values are those of the pair with the highest work of separation less the cost of its two cuts, which is the potential's less what the bare slabs gain in DFT. Band edges are those of the unstrained bulk crystals in HSE06, plus any spin–orbit shift from r²SCAN in VASP, lined up by the atoms' potentials in each slab's middle, and followed to the interface along any field there.", "check_against_measurements": {"summary": "The barriers were compared with published measurements on 249 pairs, whatever face was measured and with a pair's two barriers related by its measured gap, and were 0.45 eV off for electrons and 0.53 for holes (root mean square), with the largest misses on wide gaps. Their differences between two substrates under one metal beat predicting none, though for electrons only narrowly without the gaps of over 5 eV, but those between two metals on one substrate didn't: they were 0.44 eV off against 0.38, though 70% of those measured at 0.2 eV or more had the right sign. The works were compared with those of 62 pairs, mostly from liquid drops on ceramics or glass and then raised by 28% (the median by which the solid metals' calculated surface energies exceed their liquids' measured surface tensions), and were 0.76 J/m² too high on average, most of all on nitrides, SiC and diamond, and their differences were worse than predicting none (1.04 against 0.54 J/m²). The dipole is unchecked. Where two metals' barriers were calculated to differ by 0.65 eV or more, the measured difference was typically a third of that, so a ranking of metals is the calculation's, and may not hold in real contacts. The 25 electron barriers that were calculated at 0.6 eV or less, with 1.5 eV or more for holes, were 0.5 eV too low on average. About a fifth of the library was added after this comparison: most of its magnets, ordered alloys and semimetals, every crystal of over 24 atoms, and those with Pr, Nd or a noble gas. Eleven electron barriers with those metals, seven of them Cr's, were then 0.77 eV off, or 0.43 without Cr on BN, which was 2.2 eV too low. Three more were stopped unfinished.", "properties": {"electron barrier": {"bar": "missed, with an error in a change of substrate of 0.63 eV, against a bar of 0.40 and 1.31 for predicting no change", "least_change_taken_as_resolved": "0.65 eV"}, "hole barrier": {"bar": "missed, with an error in a change of substrate of 0.80 eV, against a bar of 0.40 and 1.71 for predicting no change", "least_change_taken_as_resolved": "0.8 eV"}}, "failed": {"a barrier's change between two metals on one substrate": "an error of 0.44 eV, against a bar of 0.40 and 0.38 for predicting no change", "work of separation": "an error in a change of 1.04 J/m², against a bar of 0.45 and 0.54 for predicting no change"}}, "warnings": ["Nothing tests how far the two crystals would react in time, or whether this interface could be grown. Other faces, endings or oxygen contents can give very different values."], "caution": "Some of these results are doubtful; see the notes after them.", "substrate": {"formula": "AgGaS2", "space_group": "I-42d", "lattice_lengths_A": [5.735, 5.735, 10.313], "face": "(110)", "cells_in_the_ending": 1, "outer_planes_before_relaxing": "AgGaS, S at 0.3 Å, AgGaS at 2.1 Å, S at 2.3 Å", "on_the_relaxed_bare_face": "each element's outermost atom lies at a depth of 0.0 Å for S, 1.0 Å for Ag and 1.0 Å for Ga", "hse06_gap_eV": 2.27, "r2scan_rvv10_gap_without_spin_orbit_coupling_eV": 1.56, "spin_orbit_coupling_included": true, "bare_ionisation_energy_eV": 6.52, "bare_electron_affinity_eV": 4.25}, "film": {"formula": "CuTe", "space_group": "Pmmn", "lattice_lengths_A": [3.195, 3.984, 7.101], "face": "(001)", "cells_in_the_ending": 1, "outer_planes_before_relaxing": "Te, Cu at 1.7 Å, Cu at 2.2 Å", "on_the_relaxed_bare_face": "each element's outermost atom lies at a depth of 0.0 Å for Te and 1.7 Å for Cu", "note": "The lattice lengths are the unstrained crystal's, and the bare levels the strained film's.", "bare_work_function_eV": 4.62}, "fit": "10 cells of CuTe(001) on 3 of AgGaS₂(110), with [110] along [001], in 125.5 Å² and 212 atoms; the film is strained by +1.2% and −2.6% in the plane and +0.7% along its normal", "values": {"electron_barrier_eV": 0.53, "hole_barrier_eV": 1.74, "work_of_separation_J_per_m2": 0.24, "shortest_distance_across_A": 3.48, "interface_dipole_eV": -0.16}, "standard_errors": {}, "definitions": {"electron_barrier_eV": "The substrate's conduction edge less the Fermi level.", "hole_barrier_eV": "The Fermi level less the substrate's valence edge.", "work_of_separation_J_per_m2": "The energy to part the interface into two relaxed slabs, with the film still strained.", "shortest_distance_across_A": "The shortest distance between an atom of the substrate and one of the film.", "interface_dipole_eV": "How far joining raises the film's levels against the substrate's, from where a common vacuum level puts them."}, "search": ["the learned potential PET-MAD, with D3's dispersion, relaxed 32 placings, and has a work of separation of 0.25 J/m² for this one", "AgGaS₂ ends, before relaxing and in one cell of its face, in AgGaS, S at 0.3 Å, AgGaS at 2.1 Å, S at 2.3 Å", "CuTe ends, before relaxing and in one cell of its face, in Te, Cu at 1.7 Å, Cu at 2.2 Å"], "other_endings": [], "bonding": "shortest distance across 3.48 Å (Te–S, the film's atom first); contacts within 1.17 times their covalent radii and 0.7 Å of both atoms' shortest: none", "structure": {"cell_A": [[-8.107, 6.375, 0.0], [-3.466, -12.75, 0.0], [0.0, 0.0, 50.4]], "symbols": "S Ag Ga S S Ag Ga S S Ag Ga S S Ag Ga S S Ag Ga S S Ag Ga S S Ag Ga S S Ag Ga S S Ag Ga S S Ag Ga S S Ag Ga S S Ag Ga S S Ag Ga S S Ag Ga S S Ag Ga S S Ag Ga S S Ag Ga S S Ag Ga S S Ag Ga S S Ag Ga S S Ag Ga S S Ag Ga S S Ag Ga S S Ag Ga S S Ag Ga S S Ag Ga S S Ag Ga S S Ag Ga S S Ag Ga S S Ag Ga S S Ag Ga S S Ag Ga S S Ag Ga S Te Cu Cu Te Te Cu Cu Te Te Cu Cu Te Te Cu Cu Te Te Cu Cu Te Te Cu Cu Te Te Cu Cu Te Te Cu Cu Te Te Cu Cu Te Te Cu Cu Te Te Cu Cu Te Te Cu Cu Te Te Cu Cu Te Te Cu Cu Te Te Cu Cu Te Te Cu Cu Te Te Cu Cu Te Te Cu Cu Te Te Cu Cu Te Te Cu Cu Te", "substrate_atoms": 132, "positions_from_the_learned_potential_A": [[-2.16, -0.66, 7.67], [-2.75, -2.84, 8.64], [-5.48, -6.21, 8.69], [-4.97, -4.06, 8.32], [-5.58, -0.85, 10.08], [-9.62, -0.12, 9.97], [-5.8, -3.13, 10.21], [-1.38, -3.94, 10.43], [-4.69, -3.84, 12.09], [-5.04, -6.36, 12.27], [-2.52, -3.19, 12.25], [-2.39, -0.91, 12.37], [-1.59, -4.11, 14.12], [-5.79, -3.19, 14.28], [-1.73, -6.38, 14.28], [-5.45, -0.68, 14.43], [-2.17, -0.68, 16.15], [-2.51, -3.19, 16.3], [-5.01, -6.38, 16.3], [-4.87, -4.11, 16.46], [-5.64, -0.92, 18.18], [-9.84, -0.0, 18.33], [-5.79, -3.19, 18.33], [-1.4, -3.86, 18.48], [-4.68, -3.86, 20.2], [-5.01, -6.38, 20.36], [-2.51, -3.19, 20.36], [-2.36, -0.92, 20.51], [-1.59, -4.11, 22.23], [-5.79, -3.19, 22.39], [-9.84, -0.0, 22.39], [-5.45, -0.68, 22.54], [-2.16, -0.68, 24.26], [-2.54, -3.19, 24.39], [-5.0, -6.37, 24.41], [-4.89, -4.1, 24.57], [-5.61, -0.94, 26.24], [-9.68, -0.24, 26.68], [-5.86, -3.2, 26.44], [-1.45, -4.0, 26.57], [-4.77, -3.77, 28.35], [-5.44, -6.22, 28.08], [-2.79, -2.8, 27.91], [-2.44, -0.89, 28.85], [-7.18, -7.04, 7.67], [-7.76, -9.22, 8.64], [-7.02, 0.16, 8.69], [-6.52, 2.32, 8.32], [-7.12, 5.52, 10.08], [-3.06, -0.12, 9.97], [-7.35, 3.25, 10.21], [-6.39, -10.31, 10.43], [-6.24, 2.53, 12.09], [-6.58, 0.02, 12.27], [-4.06, 3.18, 12.25], [-7.4, -7.29, 12.37], [-3.14, 2.27, 14.12], [-7.33, 3.19, 14.28], [-3.28, -0.0, 14.28], [-10.46, -7.05, 14.43], [-7.18, -7.05, 16.15], [-4.05, 3.19, 16.3], [-6.56, -0.0, 16.3], [-6.42, 2.27, 16.46], [-7.19, 5.46, 18.18], [-3.28, 0.0, 18.33], [-7.33, 3.19, 18.33], [-6.41, -10.24, 18.48], [-6.23, 2.51, 20.2], [-6.56, -0.0, 20.36], [-4.05, 3.19, 20.36], [-7.37, -7.29, 20.51], [-3.14, 2.27, 22.23], [-7.33, 3.19, 22.39], [-3.28, -0.0, 22.39], [-10.46, -7.05, 22.54], [-7.19, -7.04, 24.29], [-4.07, 3.19, 24.39], [-6.56, 0.0, 24.4], [-6.43, 2.27, 24.57], [-7.16, 5.45, 26.25], [-3.15, -0.21, 26.55], [-7.42, 3.19, 26.43], [-6.47, -10.33, 26.6], [-6.34, 2.63, 28.35], [-6.86, 0.19, 28.1], [-7.82, -9.15, 27.95], [-7.46, -7.29, 28.98], [-8.72, -0.66, 7.67], [-9.31, -2.84, 8.64], [-0.46, 0.16, 8.69], [-3.42, -10.43, 8.32], [-4.03, -7.23, 10.08], [-8.07, -6.49, 9.97], [-4.26, -9.5, 10.21], [-7.94, -3.94, 10.43], [-3.15, -10.22, 12.09], [-3.49, -12.73, 12.27], [-9.08, -3.19, 12.25], [-8.95, -0.91, 12.37], [-8.15, -4.11, 14.12], [-4.24, -9.56, 14.28], [-8.29, -6.38, 14.28], [-3.9, -7.05, 14.43], [-8.73, -0.68, 16.15], [-9.07, -3.19, 16.3], [0.0, 0.0, 16.3], [-3.32, -10.48, 16.46], [-4.09, -7.29, 18.18], [-8.29, -6.38, 18.33], [-4.24, -9.56, 18.33], [-7.96, -3.86, 18.48], [-3.13, -10.24, 20.2], [0.0, 0.0, 20.36], [-9.07, -3.19, 20.36], [-8.92, -0.92, 20.51], [-8.15, -4.11, 22.23], [-4.24, -9.56, 22.39], [-8.29, -6.38, 22.39], [-3.9, -7.05, 22.54], [-8.75, -0.66, 24.29], [-9.12, -3.17, 24.37], [-11.56, -6.36, 24.4], [-3.36, -10.46, 24.6], [-4.05, -7.29, 26.27], [-8.16, -6.61, 26.64], [-4.31, -9.55, 26.48], [-8.01, -4.0, 26.55], [-3.21, -10.12, 28.39], [-0.39, 0.21, 28.07], [-9.31, -2.82, 27.94], [-8.86, -0.97, 28.94], [-4.05, -0.94, 42.73], [-6.01, -0.95, 41.05], [-3.99, -2.55, 40.54], [-5.96, -2.54, 38.87], [-4.05, -0.94, 35.72], [-6.02, -0.96, 34.05], [-4.0, -2.53, 33.54], [-5.97, -2.52, 31.84], [-3.69, -10.51, 42.73], [-5.66, -10.51, 41.05], [-3.64, -12.11, 40.54], [-2.14, 0.65, 38.87], [-3.69, -10.52, 35.76], [-5.66, -10.53, 34.08], [-3.62, -12.12, 33.56], [-2.12, 0.7, 31.89], [-4.16, 2.24, 42.73], [-6.13, 2.24, 41.05], [-4.11, 0.64, 40.54], [-6.08, 0.65, 38.87], [-4.18, 2.25, 35.73], [-6.13, 2.24, 34.03], [-4.11, 0.65, 33.53], [-6.07, 0.62, 31.83], [-8.1, 2.24, 42.73], [-1.96, -4.14, 41.05], [-8.04, 0.64, 40.54], [-1.91, -5.73, 38.87], [-8.09, 2.22, 35.73], [-1.96, -4.13, 34.08], [-8.04, 0.65, 33.52], [-1.93, -5.71, 31.88], [-7.98, -0.94, 42.73], [-9.95, -0.95, 41.05], [-7.93, -2.55, 40.54], [-9.9, -2.54, 38.87], [-7.98, -0.95, 35.72], [-9.95, -0.94, 34.06], [-7.93, -2.54, 33.54], [-9.93, -2.57, 31.9], [-3.81, -7.32, 42.73], [-5.78, -7.32, 41.05], [-3.76, -8.92, 40.54], [-5.72, -8.91, 38.87], [-3.81, -7.32, 35.74], [-5.78, -7.32, 34.05], [-3.76, -8.91, 33.59], [-5.7, -8.92, 31.87], [-7.75, -7.32, 42.73], [-9.72, -7.32, 41.05], [-7.69, -8.92, 40.54], [-6.19, 3.84, 38.87], [-7.74, -7.32, 35.73], [-9.71, -7.34, 34.06], [-7.68, -8.92, 33.54], [-6.19, 3.86, 31.87], [-8.22, 5.43, 42.73], [-2.08, -0.95, 41.05], [-8.16, 3.83, 40.54], [-2.02, -2.54, 38.87], [-8.22, 5.42, 35.73], [-2.08, -0.94, 34.05], [-8.15, 3.83, 33.56], [-2.02, -2.59, 31.9], [-3.93, -4.13, 42.73], [-5.9, -4.14, 41.05], [-3.87, -5.73, 40.54], [-5.84, -5.73, 38.87], [-3.94, -4.11, 35.74], [-5.9, -4.12, 34.05], [-3.88, -5.72, 33.58], [-5.82, -5.72, 31.87], [-7.87, -4.13, 42.73], [-9.83, -4.14, 41.05], [-7.81, -5.73, 40.54], [-9.78, -5.73, 38.87], [-7.86, -4.14, 35.73], [-9.84, -4.14, 34.06], [-7.81, -5.73, 33.53], [-9.78, -5.75, 31.85]], "relaxed_positions_A": [[-2.16, -0.66, 7.67], [-2.75, -2.84, 8.64], [-5.48, -6.21, 8.69], [-4.97, -4.06, 8.32], [-5.58, -0.85, 10.08], [-9.62, -0.12, 9.97], [-5.8, -3.13, 10.21], [-1.38, -3.94, 10.43], [-4.69, -3.84, 12.09], [-5.04, -6.36, 12.27], [-2.52, -3.19, 12.25], [-2.39, -0.91, 12.37], [-1.59, -4.11, 14.12], [-5.79, -3.19, 14.28], [-1.73, -6.38, 14.28], [-5.45, -0.68, 14.43], [-2.17, -0.68, 16.15], [-2.51, -3.19, 16.3], [-5.01, -6.38, 16.3], [-4.87, -4.11, 16.46], [-5.64, -0.92, 18.18], [-9.84, 0.0, 18.33], [-5.79, -3.19, 18.33], [-1.4, -3.86, 18.48], [-4.68, -3.86, 20.2], [-5.01, -6.38, 20.36], [-2.51, -3.19, 20.36], [-2.36, -0.92, 20.51], [-1.59, -4.11, 22.23], [-5.79, -3.19, 22.39], [-9.84, 0.0, 22.39], [-5.45, -0.68, 22.54], [-2.17, -0.67, 24.26], [-2.52, -3.18, 24.4], [-5.01, -6.37, 24.41], [-4.89, -4.11, 24.56], [-5.62, -0.95, 26.23], [-9.69, -0.24, 26.7], [-5.85, -3.21, 26.44], [-1.43, -4.01, 26.56], [-4.76, -3.79, 28.34], [-5.41, -6.23, 28.1], [-2.78, -2.81, 27.9], [-2.45, -0.9, 28.83], [-7.18, -7.04, 7.67], [-7.76, -9.22, 8.64], [-7.02, 0.16, 8.69], [-6.52, 2.32, 8.32], [-7.12, 5.52, 10.08], [-3.06, -0.12, 9.97], [-7.35, 3.25, 10.21], [-6.39, -10.31, 10.43], [-6.24, 2.53, 12.09], [-6.58, 0.02, 12.27], [-4.06, 3.18, 12.25], [-7.4, -7.29, 12.37], [-3.14, 2.27, 14.12], [-7.33, 3.19, 14.28], [-3.28, 0.0, 14.28], [-10.46, -7.05, 14.43], [-7.18, -7.05, 16.15], [-4.05, 3.19, 16.3], [-6.56, 0.0, 16.3], [-6.42, 2.27, 16.46], [-7.19, 5.46, 18.18], [-3.28, 0.0, 18.33], [-7.33, 3.19, 18.33], [-6.41, -10.24, 18.48], [-6.23, 2.51, 20.2], [-6.56, 0.0, 20.36], [-4.05, 3.19, 20.36], [-7.37, -7.29, 20.51], [-3.14, 2.27, 22.23], [-7.33, 3.19, 22.39], [-3.28, 0.0, 22.39], [-10.46, -7.05, 22.54], [-7.2, -7.03, 24.29], [-4.07, 3.2, 24.4], [-6.57, 0.0, 24.4], [-6.43, 2.27, 24.56], [-7.17, 5.44, 26.25], [-3.16, -0.19, 26.56], [-7.4, 3.18, 26.42], [-6.45, -10.33, 26.58], [-6.32, 2.61, 28.34], [-6.83, 0.17, 28.13], [-7.8, -9.17, 27.95], [-7.44, -7.3, 28.97], [-8.72, -0.66, 7.67], [-9.31, -2.84, 8.64], [-0.46, 0.16, 8.69], [-3.42, -10.43, 8.32], [-4.03, -7.23, 10.08], [-8.07, -6.49, 9.97], [-4.26, -9.5, 10.21], [-7.94, -3.94, 10.43], [-3.15, -10.22, 12.09], [-3.49, -12.73, 12.27], [-9.08, -3.19, 12.25], [-8.95, -0.91, 12.37], [-8.15, -4.11, 14.12], [-4.24, -9.56, 14.28], [-8.29, -6.38, 14.28], [-3.9, -7.05, 14.43], [-8.73, -0.68, 16.15], [-9.07, -3.19, 16.3], [0.0, 0.0, 16.3], [-3.32, -10.48, 16.46], [-4.09, -7.29, 18.18], [-8.29, -6.38, 18.33], [-4.24, -9.56, 18.33], [-7.96, -3.86, 18.48], [-3.13, -10.24, 20.2], [0.0, 0.0, 20.36], [-9.07, -3.19, 20.36], [-8.92, -0.92, 20.51], [-8.15, -4.11, 22.23], [-4.24, -9.56, 22.39], [-8.29, -6.38, 22.39], [-3.9, -7.05, 22.54], [-8.76, -0.65, 24.29], [-9.1, -3.16, 24.38], [-11.56, -6.36, 24.4], [-3.35, -10.47, 24.58], [-4.05, -7.3, 26.26], [-8.16, -6.61, 26.67], [-4.3, -9.56, 26.47], [-8.0, -4.01, 26.54], [-3.21, -10.13, 28.38], [-0.38, 0.2, 28.1], [-9.3, -2.84, 27.94], [-8.84, -0.97, 28.92], [-4.04, -0.94, 42.93], [-6.01, -0.95, 41.25], [-3.99, -2.55, 40.73], [-5.96, -2.54, 39.06], [-4.06, -0.95, 35.75], [-6.03, -0.95, 34.07], [-4.01, -2.52, 33.55], [-5.98, -2.52, 31.86], [-3.69, -10.51, 42.93], [-5.66, -10.51, 41.25], [-3.64, -12.11, 40.73], [-2.14, 0.65, 39.06], [-3.7, -10.52, 35.77], [-5.66, -10.52, 34.1], [-3.63, -12.13, 33.58], [-2.13, 0.68, 31.91], [-4.16, 2.24, 42.93], [-6.13, 2.24, 41.25], [-4.11, 0.64, 40.73], [-6.07, 0.65, 39.06], [-4.18, 2.25, 35.75], [-6.14, 2.24, 34.07], [-4.12, 0.64, 33.55], [-6.08, 0.63, 31.85], [-8.1, 2.24, 42.93], [-1.96, -4.14, 41.25], [-8.04, 0.64, 40.73], [-1.9, -5.73, 39.06], [-8.09, 2.22, 35.76], [-1.97, -4.13, 34.1], [-8.04, 0.65, 33.54], [-1.93, -5.71, 31.9], [-7.98, -0.94, 42.93], [-9.95, -0.95, 41.25], [-7.92, -2.55, 40.73], [-9.89, -2.54, 39.06], [-7.98, -0.94, 35.75], [-9.96, -0.93, 34.11], [-7.93, -2.54, 33.56], [-9.93, -2.55, 31.93], [-3.81, -7.32, 42.93], [-5.78, -7.32, 41.25], [-3.75, -8.92, 40.73], [-5.72, -8.91, 39.06], [-3.82, -7.31, 35.78], [-5.79, -7.31, 34.09], [-3.77, -8.9, 33.62], [-5.7, -8.92, 31.9], [-7.75, -7.32, 42.93], [-9.71, -7.32, 41.25], [-7.69, -8.92, 40.73], [-6.19, 3.84, 39.06], [-7.75, -7.32, 35.76], [-9.71, -7.32, 34.09], [-7.69, -8.91, 33.55], [-6.19, 3.86, 31.89], [-8.21, 5.43, 42.93], [-2.08, -0.95, 41.25], [-8.16, 3.83, 40.73], [-2.02, -2.54, 39.06], [-8.22, 5.43, 35.77], [-2.08, -0.94, 34.1], [-8.15, 3.84, 33.59], [-2.01, -2.57, 31.92], [-3.93, -4.13, 42.93], [-5.89, -4.14, 41.25], [-3.87, -5.73, 40.73], [-5.84, -5.73, 39.06], [-3.94, -4.11, 35.76], [-5.9, -4.12, 34.07], [-3.88, -5.73, 33.59], [-5.82, -5.72, 31.89], [-7.86, -4.13, 42.93], [-9.83, -4.14, 41.25], [-7.81, -5.73, 40.73], [-9.77, -5.73, 39.06], [-7.87, -4.14, 35.75], [-9.84, -4.13, 34.09], [-7.81, -5.72, 33.54], [-9.79, -5.74, 31.87]], "largest_force_eV_per_A": 0.007}, "notes_on_the_results": {"known_limit": "Against measurements of liquid metals on crystals with a gap, this method's works of separation did worse than predicting no change. They are those of ideal, clean faces, and can be many times the measured ones, above all on diamond, SiC and nitrides. Our DFT code often warns that a k-mesh, which is shifted off Γ, lacks the crystal's symmetry. For 107 bulk crystals with that warning, the HSE06 gaps were within 0.1 eV of VASP's. Its effect on the slabs is untested. "}, "run_times": ["structure search with the learned potential PET-MAD and D3 (212 atoms): 358 s on 16 vCPUs (AMD EPYC).", "r²SCAN+rVV10 potentials and edges of a bulk crystal in our DFT code (8 atoms): 6 s on 16 vCPUs (AMD EPYC).", "HSE06 band edges of a bulk crystal in our DFT code (8 atoms): 11 s on 16 vCPUs (AMD EPYC).", "r²SCAN+rVV10 relaxation of a slab in our DFT code, 3 runs (80 to 212 atoms): 47 to 889 s each on 16 vCPUs (AMD EPYC).", "r²SCAN+rVV10 single point of a slab in our DFT code (212 atoms): 457 s on 60 vCPUs (Intel Xeon).", "r²SCAN+rVV10 single point of a slab in our DFT code, 2 runs (80 to 132 atoms): 138 to 423 s each on 16 vCPUs (AMD EPYC, Intel Xeon)."]}